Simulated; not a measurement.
{"reaction": "Hf(N(CH3)2)3Cp + HCOOH → Hf(N(CH3)2)2(HCOO)Cp + HN(CH3)2", "what": "Protolysis in the gas: the HCOO of HCOOH takes the place of N(CH3)2 on Hf, and that leaves with its H.", "abbreviations": {"Cp": "cyclopentadienyl, C5H5", "HCOO": "formate"}, "about": "One reaction of two uncharged molecules in the gas. The first is a precursor for atomic layer or chemical vapour deposition, a fragment of one or the product of its earlier exchanges, and the other a co-reactant, etchant, by-product or radical that it may meet. Such reactions run where doses overlap, and are only analogues of those on a surface. The reaction was listed by rule, so the same pair may react faster in another way, and its molecules may never have been made. Each is taken as a monomer, though some, such as BH3 and many of Al's, dimerise. Formulas show which atoms are joined, and no multiple bonds.", "method": {"program": "PySCF 2.15.1, in Gaussian basis sets with density fitting. Elements beyond Kr have scalar-relativistic core potentials, and lighter ones no relativity.", "search": "The learned potential OrbMol-v2 searched each molecule's shapes, conformers and spins. It sought the path from random guesses with the bonds half made, and by drawing the free molecules together, and followed each saddle down on both sides. Isomers of one complex are taken to interconvert freely.", "structures": "The lowest few forms of each molecule and the lowest path's saddles were relaxed in ωB97X-D3(BJ), in def2-TZVP with def2-SVP on C and H. So were that path's intermediates, and the reactants' complex and the deepest one where the potential binds them by over 34 kJ/mol, in one whole spin. That functional also gave the harmonic vibrations (by finite differences), the dipoles, the Mayer bond orders and the Hirshfeld charges, whose free atoms are spherical, spin-restricted Hartree–Fock ones.", "energies": "Single points on those structures in def2-TZVPD, with no counterpoise correction. ωB97M-V is the main method, and each molecule has the spin that is lowest in it. Open shells are unrestricted, and so is a singlet saddle, pair's complex or molecule with a partly filled d shell, where ωB97X-D3(BJ) finds that lower. Those states were tested for stability only in that functional, from which the others start. The d⁰ molecules of Cr, Ru and Os were tested too, unless a doubt says otherwise, but are taken as open shells only where all four functionals prefer that by 8 kJ/mol or more, since exact exchange favours it. Other singlet molecules are restricted and untested. r²SCAN has no exact exchange, and usually puts barriers too low. Spin–orbit coupling is left out, but for the levels of free O, OH and halogen atoms, which are from separate first-order PBE0 runs in our DFT code.", "thermal_terms": "Ideal gases at 1 bar, of rigid rotors with unscaled harmonic vibrations, each in one conformer. The entropy of modes under about 100 cm⁻¹ is damped by Grimme's formula. All the methods share these terms.", "rates": "Transition-state theory from the free reactants over each saddle, with Eckart's tunnelling. That is in series with their meeting, as hard spheres 5 Å across, and with the products' parting, by detailed balance with such a meeting (or for a single product, with its falling apart at kT/h). They're forward rates, in the limit of high pressure, with any complex in a steady state. An error of 10 kJ/mol changes one eightfold at 300 °C. The shared entropies' error can be tenfold too, and isn't in the spread."}, "known_errors": ["Against measurements on small molecules, ωB97M-V missed three of our five marks. Its reaction enthalpies are off by 7 kJ/mol on average (8%) in 27 cases with no transition metal, which passed, and by 20 (24%) in 14 with one, which missed. Its 16 rates of abstraction are off threefold on average, which passed. Its 12 other rates are off twentyfold, and their changes between like cases by 106%, which missed. The worst are its only two of transition metals: Ti(NMe2)4 with NH3 is ten million times too slow, for no known reason, and Fe(CO)4 with H2, which changes spin, 20,000 times too fast. Its 20 activation energies are off by 7 kJ/mol (42%), which missed. In that order CCSD(T), which lacks that Ti case, is off by 6%, 16%, elevenfold, eightfold and 21%. Four more cases have no calculated rate. Nearly all the rates are of silanes and germanes, and none is of Mo, W, Ru, Rh or Ir, nor of an exchange between centres, a silylation, an addition to an oxo or a transfer of O.", "In 47 random cases with a rate, most of them small, a separate search from other random starts gave one over ten times higher in 1 (2%), by 300,000 times, and over ten times lower in 2.", "DFT refines only the potential's lowest saddle for a stage, unless that fails. "], "molecules": {"Hf(N(CH3)2)3Cp": {"spin": "singlet", "reacting_bonds": ["Hf–N 2.05 Å, order 1.04"], "charges_e": ["Hf +0.63"], "dipole_D": 0.23, "symmetry_number": 1}, "HCOOH": {"spin": "singlet", "reacting_bonds": ["H–O 0.97 Å, order 0.95"], "dipole_D": 1.52, "symmetry_number": 1}, "Hf(N(CH3)2)2(HCOO)Cp": {"spin": "singlet", "reacting_bonds": ["Hf–O 2.27 Å, order 0.52; summed over that group's 2 donor atoms, 0.96"], "charges_e": ["Hf +0.63"], "dipole_D": 0.63, "symmetry_number": 1}, "HN(CH3)2": {"spin": "singlet", "reacting_bonds": ["H–N 1.01 Å, order 0.98"], "dipole_D": 1.07, "symmetry_number": 1}}, "reaction_enthalpy_at_298_K_kJ_mol": {"ωB97M-V": -106.8, "PW6B95-D3(BJ)": -105.2, "PBE0-D3(BJ)": -97.8, "r²SCAN-D4": -107.2, "range": "9.4 kJ/mol, 9% of their mean size", "signs": "agree"}, "of_which_zero_point_kJ_mol": 5.9, "reaction_entropy_at_298_K_J_mol_K": -13.8, "ωB97M-V_reaction_free_energy_at_1_bar_kJ_mol": {"100 °C": -102.1, "200 °C": -101.4, "300 °C": -100.7, "400 °C": -100.0}, "paths": [{"whole_spin": "singlet", "tries": 100, "path": "The lowest found. A lower one may exist.", "stages": [{"no_barrier": "On the potential the free reactants can fall together into the products' complex with no barrier. ωB97X-D3(BJ) single points at 23 places on that approach, from +7 to -166 kJ/mol over those molecules in their lowest spins, show none over 4 kJ/mol, though one between two of them wouldn't show, and that functional and basis tend to bind more than ωB97M-V does."}], "lowest_complexes_found": [{"what": "the products' complex", "enthalpy_over_the_free_reactants_at_298_K_kJ_mol": {"ωB97M-V": -158.1, "PW6B95-D3(BJ)": -153.2, "PBE0-D3(BJ)": -137.1, "r²SCAN-D4": -148.9, "range": "21.0 kJ/mol, 14% of their mean size", "signs": "agree"}, "entropy_at_298_K_J_mol_K": -203.7, "parting": ["Hf–N 2.54 Å, order 0.29", "H–O 2.28 Å, order 0.00"], "forming": ["Hf–O 2.28 Å, order 0.51; summed over that group's 2 donor atoms, 0.91", "H–N 1.02 Å, order 0.92"], "charge_on_the_first_reactants_atoms_e": 0.14}, {"what": "the reactants' complex", "enthalpy_over_the_free_reactants_at_298_K_kJ_mol": {"ωB97M-V": -53.6, "PW6B95-D3(BJ)": -50.5, "PBE0-D3(BJ)": -56.6, "r²SCAN-D4": -58.6, "range": "8.1 kJ/mol, 15% of their mean size", "signs": "agree"}, "entropy_at_298_K_J_mol_K": -180.6, "parting": ["Hf–N 2.15 Å, order 0.70", "H–O 1.07 Å, order 0.74"], "forming": ["Hf–O 3.97 Å, order 0.02; summed over that group's 2 donor atoms, 0.05", "H–N 1.54 Å, order 0.22"], "charge_on_the_first_reactants_atoms_e": 0.16}]}], "rates": {"no_saddle": "The methods enter only by the reaction's free energy, so their agreement says nothing of the rate's error.", "°C": [100, 200, 300, 400], "log10_rate_constant_cm3_per_molecule_and_s": {"hard spheres": [-9.5, -9.4, -9.4, -9.3]}, "ωB97M-V_log10_chance_per_collision": [0.0, 0.0, 0.0, 0.0], "ωB97M-V_limited_at_300_°C_by": "the reactants' meeting, so this is only a ceiling, and the need to line up can make the real rate far lower"}, "run_times": ["search over shapes, conformers and spins, with the learned potential OrbMol-v2, 2 runs (33 to 38 atoms): 227 to 230 s each on 16 vCPUs (AMD EPYC).", "ωB97X-D3(BJ) relaxations and vibrations, and single points in four functionals, in PySCF, 2 runs (33 to 38 atoms): 7,710 to 10,240 s each on 16 vCPUs (AMD EPYC).", "search over shapes, conformers and spins, with the learned potential OrbMol-v2, 2 runs (5 to 10 atoms): 21 to 25 s each on 4 vCPUs (AMD EPYC).", "ωB97X-D3(BJ) relaxations and vibrations, and single points in four functionals, in PySCF, 2 runs (5 to 10 atoms): 63 to 95 s each on 4 vCPUs (AMD EPYC).", "search for a reaction's path, with the learned potential OrbMol-v2 (43 atoms): 3,823 s on 16 vCPUs (AMD EPYC).", "ωB97X-D3(BJ) single points along a path, in PySCF (43 atoms): 1,796 s on 32 vCPUs (Intel Xeon).", "ωB97X-D3(BJ) relaxation of a complex, its vibrations, and single points in four functionals, in PySCF, 2 runs (43 atoms): 9,358 to 14,273 s each on 32 vCPUs (AMD EPYC)."]}